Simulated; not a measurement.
{"formula": "Ba2Ni5Ge3", "space_group": "Ibam", "property": "orbital make-up of the electronic states", "method": {"name": "r²SCAN, with Löwdin's projections of the states", "program": "our DFT code", "known_error": "In our tests on 61 crystals, our DFT code and VASP agreed within 0.05 eV on a centre and 1 point on a share nine times in ten, but another choice of orbitals often changes a share by 10 to 60% of itself, and typically moves a centre by 0.1 eV, or by 0.3 for an early metal's d and 0.7 for a metal's p."}, "notes": ["Our DFT code projects the states on free atoms' orbitals, made orthogonal by Löwdin's method, and our own script averages over energy, so counts and shares are approximate.", "A shell's centre is the mean energy of the middle 80% of its filled states, over all its element's atoms, and its marks are the means around their 10% and 90% points. Its count includes its share of the bonds, so a formally empty shell has one too.", "Energies are from the Fermi level, and states are counted down to −12 eV, or −17 for Ba 5p, Ge 4s and Ge 4p. A shell may have gaps between its marks, so its centre is a mean and needn't be a level. Weight in a distant band can pull a mark far out, and the centre too.", "Densities of states are of both spins, and are converged to about 5%, except beside narrow peaks and in dips. Those at the Fermi level are averaged over about 0.1 eV, so beside a steep edge they take in its tail.", "The rest of the states lies in shells that aren't named, such as most elements' outer s, or in no orbital, as between the atoms. Most metals' empty p shells aren't projected on, so their neighbours' counts and shares take in part of that weight.", "The empty d shell of Ba is projected on for the shares, and not for the counts.", "The d shell of Ba is wide enough to take in part of the neighbours' states, so its weight at the Fermi level can be too high.", "These states are calculated without spin–orbit coupling, which would split Ba 5p."], "caution": "The crystal's structure or ground state is in some doubt; see the notes after the results.", "structure": {"cell": {"a": 11.387, "b": 9.643, "c": 7.915}, "sites": [["Ba", "8j", 0.2432, 0.3813, 0], ["Ni", "4a", 0, 0, 0.25], ["Ni", "8g", 0, 0.2513, 0.25], ["Ni", "8j", 0.0404, 0.6206, 0], ["Ge", "4b", 0.5, 0, 0.25], ["Ge", "8j", 0.0339, 0.1359, 0]], "relaxed_in": "r²SCAN", "starting_structure": "a guess, made by putting other elements into a known structure and scaling its cell"}, "values": {"filled_shells": {"Ba 5p": {"electrons_per_atom": 6.0, "centre_eV": -14.0, "lower_mark_eV": -14.1, "upper_mark_eV": -13.7}, "Ni 3d": {"electrons_per_atom": 9.0, "centre_eV": -1.76, "lower_mark_eV": -3.3, "upper_mark_eV": -0.6}, "Ge 4s": {"electrons_per_atom": 1.5, "centre_eV": -9.16, "lower_mark_eV": -10.6, "upper_mark_eV": -4.9}, "Ge 4p": {"electrons_per_atom": 3.4, "centre_eV": -3.29, "lower_mark_eV": -5.9, "upper_mark_eV": -0.7}}, "states_at_the_fermi_level_per_eV_per_atom": 0.66, "mean_states_per_eV_per_atom_in_ranges_from_the_fermi_level": {"−1.5 to 0 eV": 1.43, "−0.3 to 0 eV": 0.79, "0 to 0.3 eV": 0.66, "0 to 1.5 eV": 0.5}, "shares_at_the_fermi_level_percent": {"Ni 3d": 53, "Ge 4p": 25, "Ba 5d": 13, "Ge 4s": 1, "the rest": 8}, "states_at_the_fermi_level_per_eV_per_atom_of_its_element": {"Ba 5d": 0.42, "Ni 3d": 0.7, "Ge 4s": 0.027, "Ge 4p": 0.54}}, "ground_state": {"method": "r²SCAN", "program": "our DFT code", "energy_above_hull_meV_per_atom": 135, "magnetic_order": "none"}, "notes_on_the_results": {"notes": ["Within 1.5 eV of the Fermi level the density of states, per eV and atom and averaged over about 0.1 eV, is highest (2.27) at −1.25 eV. It stays above half of that from −2.43 to −1.02 eV, which reaches beyond those 1.5 eV. Within 1.5 eV of the Fermi level it is lowest (0.32) at +1.30 eV.", "The remaining notes are on the crystal's structure and ground state.", "The crystal's relaxation moved far from the starting structure."]}, "run_times": {"this_property": ["Our DFT code, r²SCAN single point with density of states, 2 runs (20 atoms, 6×6×6 k-mesh, 10×10×10 k-mesh for the density of states): 2.4 to 2.5 min each on 16 vCPUs (Intel Xeon).", "Of these, the runs added for the analysis of the shells (methods run: r²SCAN) used 41 vCPU-minutes.", "Of these, the runs added for the analysis of the Fermi level (methods run: r²SCAN) used 38 vCPU-minutes.", "A calculation may also rest on runs that weren't added for it."]}}